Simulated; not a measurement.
{"property": "nucleation of a metal on a surface: a small cluster, flat against heaped", "metal": "Mo", "atoms": 3, "substrate": "a free monolayer of MoS₂, with one top S in 16 missing", "series": ["Mo clusters on a free monolayer of MoS₂, with one top S in 16 missing, by the number of atoms", "Clusters of 3 atoms on a free monolayer of MoS₂, with one top S in 16 missing, by the metal", "Clusters of 3 Mo atoms, by the substrate"], "slab": "The sheet has the bulk crystal's lattice, and one atom is held so that it can't drift. Its cell has 47 atoms.", "method": "Plane-wave PAW DFT, with a dipole correction, a 2×2 k-mesh and 0.03 eV of Gaussian smearing, from which the energies are extrapolated to none. r²SCAN+rVV10 (cutoff 450 eV) chose the structures. PBEsol (420 eV) and rev-vdW-DF2 (420 eV) relaxed those again wherever they give a value, with no wider search. All are on r²SCAN+rVV10's lattice. In the DFT code each final energy had a search for lower electronic states with collinear spins, which doesn't try every magnetic order. There is no spin–orbit, zero-point or thermal term, and no vibrations were calculated. The free atom is in each method's lowest state, which needn't be the real atom's.", "search": "The learned potentials PET-MAD-S v1.6.0 and PET-OMat-S v1.0.0 (with D3) and a third one relaxed 370 random, grown and altered starts, and any that split or came within 4.3 Å of its periodic image was dropped. r²SCAN+rVV10 at 450 eV on a 1×1 k-mesh shifted off Γ began to relax 19 of their low structures, and went on with 5, of which 3 had the full settings. A potential also chose some of the relaxations' steps, but every structure here ends on DFT's own forces (at most 0.06 eV/Å, or 0.08 in the other relaxed methods).", "definitions": "A cluster is heaped if an atom sits on top of others, or stands over 1.2 Å above one and clearly further from the slab, so an upright one counts. Any other is called flat, and can be tilted, puckered or even three-dimensional. Either may be a saddle. One under which a bond of the slab has parted counts apart, as reacted. Reactions, alloying and defects weren't searched for. But for their difference, the energies are of the lower of flat and heaped, and a positive binding is a gain.", "known_errors": "This method missed our own marks against measurements. In r²SCAN+rVV10, dimers' binding on metals had a median error of 47% (0.09 eV; always guessing the measured median gives 34%), too strong in 6 of 14, with the right sign in 10 of 11 changes over 0.1 eV. Lone atoms' binding, nearly all on metals, had a median error of 26% (0.53 eV; always guessing the measured median gives 15%), too strong in 21 of 26, with the right sign in 48 of 62 changes over 0.1 eV. Whether the flat cluster of six is the lower gave the observed wetting in 50 of 59 pairs, and wrongly said 'wets' in 9 and 'does not wet' in 0, while guessing that metals alone are wetted gets 50. No nitride, silica or passivated face was among these. A search of twice the effort from another seed, on 25 random pairs of this sort, ended over 0.1 eV lower for 8 of 129 structures and as much higher for 1 (by at most 1.2 eV, or 11% of that one's binding against free atoms). It found 6 forms that the first hadn't, and missed 3. With a denser mesh (and a metal one layer thicker) or a wider sheet, the binding per atom of 12 clusters of four against free atoms moved by at most 0.09 eV (2%). Heaped less flat moved by at most 0.11 eV (10% of its mean size), but for one case whose new search missed the lowest heap, by 2.0 eV.", "doubts": ["The lone adatom sits in the cell's one vacancy, so a binding against lone adatoms or smaller clusters sets one cluster on one vacancy against parts that each have their own. It's far weaker than the binding of an atom that arrives over the perfect sheet, and a negative value doesn't mean that the atoms repel.", "Some of these results are doubtful; see the notes after them."], "note": "Its flat form's atoms differ in height by 1.4 Å, so that form isn't a level layer.", "energies_eV": {"heaped less flat, for the whole cluster (positive if flat is lower)": {"r²SCAN+rVV10": 0.77, "PBEsol": 0.69, "rev-vdW-DF2": 0.54}, "binding per atom, against lone adatoms": {"r²SCAN+rVV10": -0.2, "PBEsol": 0.15, "rev-vdW-DF2": 0.08}, "binding of the last atom, against a lone adatom": {"r²SCAN+rVV10": -0.5, "PBEsol": -0.14, "rev-vdW-DF2": -0.17}, "energy per atom over the bulk metal": {"r²SCAN+rVV10": 2.51, "PBEsol": 2.5, "rev-vdW-DF2": 2.45}, "binding per atom, against free atoms": {"r²SCAN+rVV10": 3.48, "PBEsol": 4.62, "rev-vdW-DF2": 4.31}}, "agreement_on_the_sign": {"heaped less flat, for the whole cluster (positive if flat is lower)": "all 3 methods agree", "binding per atom, against lone adatoms": "the methods disagree"}, "reacted_over_the_lowest_intact_in_r²SCAN+rVV10_eV": -2.08, "structures_in_r²SCAN+rVV10": {"surface_cell_ang": [[12.69, 0.0], [-6.35, 10.99]], "flat": {"shape": "planar", "raised_atoms": 0, "distances_between_neighbours_ang": [2.09, 2.47, 2.47], "each_atom's_nearest_in_the_slab_ang": ["Mo 2.60, S 2.61, S 2.61, Mo 2.89, Mo 2.89", "S 2.43", "S 2.43"], "heights_over_the_clean_slab's_highest_atom_but_H_ang": [0.49, 1.86, 1.86], "largest_move_of_a_slab_atom_but_H_ang": 0.27, "bader_charge_e": 1.17, "atoms'_Hirshfeld_moments_muB": [0.9, 0.4, 0.4], "moment_of_the_cell_muB": 2.0, "highest_filled_and_lowest_empty_level_on_the_mesh_from_the_vacuum_eV": [-4.49, -3.91], "binding_within_the_cluster_lifted_off_and_frozen_eV": 3.98, "binding_of_that_frozen_cluster_to_the_slab_eV": 6.45, "distance_to_its_periodic_image_ang": 10.6, "atoms_from_its_middle_ang": ["Mo 1.02 0.60 -0.91", "Mo 0.01 -1.20 0.46", "Mo -1.03 0.61 0.46"], "nearest_slab_atoms_ang": ["S -1.13 -2.43 -1.30", "S -2.67 0.25 -1.30", "Mo 2.17 1.26 -3.14", "S 3.56 0.29 -1.40", "S 2.03 2.95 -1.40", "Mo -1.03 1.20 -2.85", "Mo 0.52 -1.49 -2.85", "S 2.07 -2.42 -1.28", "S -1.06 3.01 -1.28"]}, "heaped": {"shape": "planar", "raised_atoms": 1, "distances_between_neighbours_ang": [2.08, 2.39, 2.53], "each_atom's_nearest_in_the_slab_ang": ["S 2.61, S 2.61, Mo 2.66, Mo 2.95, Mo 2.95", "S 2.47, S 2.47", "S 4.24"], "heights_over_the_clean_slab's_highest_atom_but_H_ang": [0.41, 1.37, 2.84], "largest_move_of_a_slab_atom_but_H_ang": 0.31, "bader_charge_e": 1.04, "atoms'_Hirshfeld_moments_muB": [-0.8, -0.2, 1.1], "moment_of_the_cell_muB": 0.0, "highest_filled_and_lowest_empty_level_on_the_mesh_from_the_vacuum_eV": [-4.65, -4.04], "binding_within_the_cluster_lifted_off_and_frozen_eV": 4.02, "binding_of_that_frozen_cluster_to_the_slab_eV": 5.65, "distance_to_its_periodic_image_ang": 10.9, "atoms_from_its_middle_ang": ["Mo 0.01 -0.97 -1.13", "Mo 0.00 1.22 -0.17", "Mo -0.01 -0.25 1.30"], "nearest_slab_atoms_ang": ["S -1.62 2.39 -1.61", "S 1.63 2.39 -1.61", "S -1.52 -3.00 -1.72", "S 1.53 -3.01 -1.72", "Mo 0.01 -2.29 -3.45", "Mo -1.55 0.51 -3.16", "Mo 1.56 0.51 -3.16", "S 3.15 -0.39 -1.62", "S -3.13 -0.39 -1.62"]}, "reacted": {"shape": "planar", "distances_between_neighbours_ang": [2.21, 2.6, 2.99], "each_atom's_nearest_in_the_slab_ang": ["S 2.45, S 2.49, Mo 2.59", "S 2.56, S 2.63, S 2.64, Mo 2.71, Mo 2.73", "S 2.31, S 2.34, S 2.55"], "heights_over_the_clean_slab's_highest_atom_but_H_ang": [0.58, 0.5, 1.47], "slab_bonds_parted": {"Mo–S": 3}, "largest_move_of_a_slab_atom_but_H_ang": 3.06, "bader_charge_e": 2.11, "atoms'_Hirshfeld_moments_muB": [0.2, 0.0, 0.0], "moment_of_the_cell_muB": 0.0, "highest_filled_and_lowest_empty_level_on_the_mesh_from_the_vacuum_eV": [-5.01, -4.42], "distance_to_its_periodic_image_ang": 10.1, "atoms_from_its_middle_ang": ["Mo -0.42 -1.64 -0.27", "Mo 1.13 0.45 -0.35", "Mo -0.71 1.20 0.62"], "nearest_slab_atoms_ang": ["S -2.47 0.63 -0.76", "S 0.24 -0.57 1.83", "S 1.99 -2.00 -0.77", "S -0.88 3.38 -0.69", "Mo 0.65 -1.06 -2.55", "S 3.72 0.74 -0.76", "Mo 2.31 1.69 -2.48", "Mo -2.41 -1.13 -2.33", "Mo -0.83 1.57 -2.31", "Mo -0.90 -3.78 -2.37", "S 2.24 3.42 -0.79", "S 0.61 -4.64 -0.73"]}}, "lone_adatom": {"binding_against_the_free_atom_eV": {"r²SCAN+rVV10": 3.68, "PBEsol": 4.46, "rev-vdW-DF2": 4.23}, "in_r²SCAN+rVV10": {"each_atom's_nearest_in_the_slab_ang": ["Mo 2.56, Mo 2.71, Mo 2.72, S 2.88, S 2.89"], "heights_over_the_clean_slab's_highest_atom_but_H_ang": [0.28], "largest_move_of_a_slab_atom_but_H_ang": 0.12, "bader_charge_e": 0.59, "atoms'_Hirshfeld_moments_muB": [2.0], "moment_of_the_cell_muB": 2.0, "highest_filled_and_lowest_empty_level_on_the_mesh_from_the_vacuum_eV": [-5.24, -4.63]}}, "free_atom's_unpaired_electrons": {"r²SCAN+rVV10": 6.0, "PBEsol": 6.0, "rev-vdW-DF2": 6.0, "HSE06+D3(BJ)": 6.0}, "bulk_metal_cohesive_energy_eV": {"r²SCAN+rVV10": 5.99, "PBEsol": 7.12, "rev-vdW-DF2": 6.76}, "clean_slab_in_r²SCAN+rVV10": {"band_edges_from_the_vacuum_on_a_3x3_mesh_through_Gamma_eV": [-6.02, -4.85]}, "other_runs": "Those of the lone adatom, the clean slab and the other references are in this pair's record of two atoms, and each smaller cluster's in its own.", "notes_on_the_results": {"doubts": ["With 2 and 3 Mo a reacted structure lies lower in r²SCAN+rVV10, so the intact ones that the energies use are only metastable.", "The program questioned the state or energy of the flat cluster of 2 in HSE06+D3(BJ) (dispersion_reference_change)."]}, "run_times": ["relaxations with a learned potential, and not DFT, 4 runs (50 atoms): 1 to 14 s each on one shared H100.", "search for a cluster's structures on the learned potential PET-MAD-S v1.6.0 (50 atoms): 187 s on 8 vCPUs (Intel Xeon).", "search for a cluster's structures on the learned potential PET-OMat-S v1.0.0 (50 atoms): 355 s on 8 vCPUs (AMD EPYC).", "r²SCAN+rVV10 points of a first look at a cluster, in the DFT code, 13 runs (50 atoms): 161 to 333 s each on 8 vCPUs (AMD EPYC).", "r²SCAN+rVV10 points of a first look at a cluster (first steps chosen on PET-MAD-S v1.6.0, corrected to them), in the DFT code, 3 runs (50 atoms): 241 to 342 s each on 8 vCPUs (AMD EPYC).", "r²SCAN+rVV10 points of a first look at a cluster (first steps chosen on PET-OMat-S v1.0.0, corrected to them), in the DFT code, 3 runs (50 atoms): 195 to 243 s each on 8 vCPUs (AMD EPYC).", "r²SCAN+rVV10 points that relax a cluster, in the DFT code, 2 runs (50 atoms): 279 to 299 s each on 8 vCPUs (AMD EPYC).", "r²SCAN+rVV10 points that relax a cluster (first steps chosen on PET-OMat-S v1.0.0, corrected to them), in the DFT code, 2 runs (50 atoms): 66 to 85 s each on 8 vCPUs (AMD EPYC).", "r²SCAN+rVV10 points that relax a cluster (first steps chosen on PET-MAD-S v1.6.0, corrected to them), in the DFT code (50 atoms): 384 s on 8 vCPUs (AMD EPYC).", "r²SCAN+rVV10 points that relax a cluster, with the search for lower states, in the DFT code, 2 runs (50 atoms): 260 to 266 s each on 16 vCPUs (AMD EPYC).", "r²SCAN+rVV10 points that relax a cluster, with the search for lower states (first steps chosen on PET-OMat-S v1.0.0, corrected to them), in the DFT code (50 atoms): 813 s on 16 vCPUs (AMD EPYC).", "PBEsol points that relax a cluster, with the search for lower states, in the DFT code, 2 runs (50 atoms): 237 to 313 s each on 16 vCPUs (AMD EPYC).", "rev-vdW-DF2 points that relax a cluster, with the search for lower states, in the DFT code, 2 runs (50 atoms): 219 to 248 s each on 16 vCPUs (AMD EPYC).", "r²SCAN+rVV10 single points of a cluster lifted off its slab, with the search for lower states, in the DFT code, 2 runs (3 atoms): 100 to 123 s each on 8 vCPUs (AMD EPYC)."]}